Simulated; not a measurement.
{"property": "binding of a point defect to a dislocation", "host": "Al", "host_structure": "fcc", "dislocation": "1/2⟨110⟩ edge dislocation", "burgers_vector": "1/2⟨110⟩, 2.84 Å long", "line": "⟨112⟩", "glide_plane": "{111}", "defect": "Y in place of Al", "series": ["Substitutes for Al, and its vacancy, at the 1/2⟨110⟩ edge dislocation in Al, by defect", "Y in place of Al at the dislocations of Al, by dislocation", "Substitutional Y at the 1/2⟨110⟩ edge dislocation in fcc elements, by host"], "definition": "The defect's energy in the perfect crystal less that at its best place found at the core, each over the same cell without it, so that a positive value means attraction. The defect is defined by the atoms added and removed, and may take any shape.", "cell": "A periodic cell of 744 atoms, 9.8 Å long along the line, has two straight dislocations of opposite sign. Each lies 25 Å from the nearest other, and the cell was strained to cancel its mean normal stresses across the line, which leaves shear stresses of up to 0.4 GPa. Like dislocations repeat every 44 Å on a glide plane, which makes a split or spread core narrower than a lone one. One dislocation takes the defect.", "method": "Plane-wave PAW DFT in our DFT code, at 0 K, with no vibrations or spin–orbit coupling. Every run has a cutoff of 330 eV (the middle of its fade, and below the program's default for many elements) and Gaussian smearing of 0.25 eV. PBEsol relaxed the structures, at its own lattice. The values in r²SCAN and RPBE are single points on those, scaled to each one's own volume. Each supercell's energy follows our DFT code's search for lower electronic states, magnetic ones included. The reference is a perfect supercell of 288 atoms with the same length along the line. Forces are under 0.02 eV/Å, with the atoms over 11 Å across the line from the defect held, on a 1×1×2 k-mesh that is shifted by a quarter step. Half-shifted meshes of 2×2×7 and 3×3×7 in the two cells, run from the same moments with no new search, change PBEsol's binding by -0.07 eV, which is added to each method's value. They also decide between places within 0.08 eV.", "search": "At the core the learned potential PET-MAD made 45 relaxations, from unlike sites and from random leaps. DFT relaxed 6 structures: the lowest of those and some sites picked for their strain or bonding. The perfect crystal was searched likewise, with 1 in DFT.", "known_errors": "This kind of calculation narrowly missed its check against measurements. r²SCAN gave 9 of 13 bindings within a factor of 1.5 (median error 18%), while H in Al, N in Fe, O in Ta and Ag in Al were 36 to 70% too weak. Differences between like cases had 13 of 16 signs right, but a median error of 53%, where 50% was allowed. That covers only the hosts Al, Fe, Ni, Cu, Ag, Ta and W. In a test with embedded-atom potentials, this cell bound a vacancy 16% more strongly in Al and 26% more strongly in Cu than a cell over twice as wide. In 5 DFT repeats, a line at least half as long again changed the binding by 0.015 eV (3%) on average. In 11 random cases, a search twice as wide and from another seed changed none by over 0.03 eV (3%). On nine bindings in Al, Cu, Mo and W, eight of them in smaller cells, r²SCAN in VASP differed by 0.012 eV (2%) on average, and by at most 0.035 eV (9%). On 27 in Al, Nb and Ta it differed by 0.029 eV (4%) on average, and most for Fe, whose moments differed too: by 0.12 eV (14%) in Ta, and by 0.23 eV in Nb, where our DFT code found no binding. In 58 tests of r²SCAN, PBEsol and RPBE on small cells, these settings gave forces within 0.5% of those at 600 eV with the default cores.", "binding_energy_eV": {"PBEsol": 0.83, "r²SCAN": 1.18, "RPBE": 0.9}, "agreement": "All find attraction. They span 0.35 eV, or 36% of their mean size.", "by_place": {"about": "PBEsol's binding at each unlike place that it relaxed, on the relaxations' mesh, plus the finer meshes' change of the best place's binding. So the other rows can be 0.1 eV off.", "columns": ["x from the core's middle (Å)", "y", "the clean site's volume (% over the crystal's)", "nearest atoms", "binding (eV)"], "rows": [[0.6, 3.1, 5.2, "14 Al at 3.03–3.31 Å", 0.83], [0.7, 1.3, 7.4, "14 Al at 2.91–3.58 Å", 0.65], [-2.4, 1.3, 8.0, "14 Al at 2.91–3.60 Å", 0.63], [3.4, -12.7, 0.0, "12 Al at 2.93–2.95 Å", -0.05, "between the dislocations"], [4.6, -0.8, -1.9, "13 Al at 2.83–3.30 Å", -0.14], [3.3, -3.3, -2.4, "12 Al at 2.85–3.01 Å", -0.27]]}, "structures_in_PBEsol": {"about": "Of the main states. Atoms are given in Å from the guest, with z along the line, and at the core y normal to {111}. The crystal's nearest neighbours are 2.84 Å apart. A Löwdin charge depends on its basis, and suits only a comparison of the two places.", "clean_core": {"atoms_unlike_the_crystal's_by_common_neighbour_analysis_in_4.92_ang_of_line": {"hcp": 7, "other": 8}}, "at_the_core": {"ang_from_the_core's_middle": 3.2, "side": "away from the extra half-plane (stretched)", "clean_site's_Voronoi_volume_percent_over_the_crystal's": 5.2, "nearest_atoms": "14 Al at 3.03–3.31 Å", "ang_off_its_site": 0.49, "host_atoms_that_moved_over_0.3_bonds": 1, "Lowdin_charge_e": 0.24, "moment_added_to_the_cell_muB": 0.0, "atoms": ["Y 0.00 0.00 0.00", "Al 0.01 -1.66 2.54", "Al 2.20 -1.92 -0.87", "Al -2.19 -1.92 -0.90", "Al 0.02 2.59 -1.69", "Al 1.78 0.41 -2.52", "Al -1.73 0.37 -2.57", "Al 1.77 0.45 2.55", "Al -1.48 2.65 0.80", "Al -1.71 0.45 2.60", "Al 1.51 2.66 0.78", "Al -3.16 0.48 0.01", "Al 3.19 0.50 0.01", "Al -0.03 -3.27 0.42", "Al 0.06 -1.78 -2.79", "Al -3.22 -1.81 1.77", "Al 3.34 -1.80 1.72", "Al 0.04 2.63 3.26"]}, "in_the_perfect_crystal": {"nearest_atoms": "12 Al at 2.93–2.94 Å", "ang_off_its_site": 0.0, "host_atoms_that_moved_over_0.3_bonds": 0, "Lowdin_charge_e": -0.08, "moment_added_to_the_cell_muB": 0.0, "atoms": ["Y 0.00 0.00 0.00", "Al 1.47 0.00 2.54", "Al -1.47 0.00 -2.54", "Al -1.47 0.00 2.54", "Al 1.47 0.00 -2.54", "Al -1.47 -2.40 -0.85", "Al 1.47 2.40 0.85", "Al 0.00 -2.41 1.69", "Al 1.47 -2.40 -0.85", "Al 0.00 2.41 -1.69", "Al -1.47 2.40 0.85", "Al 2.94 0.00 0.01", "Al -2.94 0.00 -0.01", "Al 0.00 2.32 3.28", "Al 0.00 -2.32 -3.28", "Al 2.84 -2.32 1.64", "Al -2.85 2.32 -1.64", "Al 2.85 2.33 -1.64", "Al -2.85 -2.33 1.64"]}}, "run_times": ["PBEsol relaxation of the host alone in the dipole's cell, with a search for lower electronic states, in our DFT code (744 atoms): 41 s on one H100.", "a search of a defect's sites and shapes, with the learned potential PET-MAD, 2 runs (288 to 744 atoms): 162 to 390 s each on 16 vCPUs (AMD EPYC, Intel Xeon).", "PBEsol relaxation of the defect in the dipole's cell, with a search for lower electronic states, in our DFT code, 6 runs (744 atoms): 46 to 74 s each on one H100.", "PBEsol relaxation of the host after the guest has left, in the dipole's cell, with a search for lower electronic states, in our DFT code (744 atoms): 47 s on one H100.", "PBEsol single point of the host alone in the dipole's cell, on a finer mesh, in our DFT code (744 atoms): 31 s on one H100.", "PBEsol single point of the defect in the dipole's cell, on a finer mesh, in our DFT code (744 atoms): 42 s on one H100.", "r²SCAN single point of the defect in the dipole's cell, with a search for lower electronic states, in our DFT code (744 atoms): 58 s on one H100.", "r²SCAN single point of the host alone in the dipole's cell, with a search for lower electronic states, in our DFT code (744 atoms): 47 s on one H100.", "RPBE single point of the defect in the dipole's cell, with a search for lower electronic states, in our DFT code (744 atoms): 45 s on one H100.", "RPBE single point of the host alone in the dipole's cell, with a search for lower electronic states, in our DFT code (744 atoms): 30 s on one H200.", "PBEsol relaxation of the host alone in the perfect supercell, with a search for lower electronic states, in our DFT code (288 atoms): 209 s on 8 vCPUs (AMD EPYC).", "PBEsol relaxation of the defect in the perfect supercell, with a search for lower electronic states, in our DFT code (288 atoms): 18 s on one H100.", "PBEsol single point of the host alone in the perfect supercell, on a finer mesh, in our DFT code (288 atoms): 161 s on 32 vCPUs (AMD EPYC).", "PBEsol single point of the defect in the perfect supercell, on a finer mesh, in our DFT code (288 atoms): 15 s on one H100.", "r²SCAN single point of the defect in the perfect supercell, with a search for lower electronic states, in our DFT code (288 atoms): 15 s on one H100.", "r²SCAN single point of the host alone in the perfect supercell, with a search for lower electronic states, in our DFT code (288 atoms): 309 s on 8 vCPUs (AMD EPYC).", "RPBE single point of the defect in the perfect supercell, with a search for lower electronic states, in our DFT code (288 atoms): 11 s on one H100.", "RPBE single point of the host alone in the perfect supercell, with a search for lower electronic states, in our DFT code (288 atoms): 231 s on 8 vCPUs (AMD EPYC)."]}